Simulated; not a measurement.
{"formula": "Ba2Sb2O2Se3", "space_group": "C2/m", "property": "lattice thermal conductivity", "of": {"temperature_K": 300}, "method": {"name": "harmonic phonons by finite displacements in r²SCAN+rVV10", "program": "Our DFT code for the forces and phonopy 4.13 for the interpolation, with our own scripts for the force constants and sums", "known_error": "In our tests of r²SCAN, 11 of 136 crystals with a measured structure had an imaginary mode, and in 7 crystals whose lowest mode was at 20i to 73i cm⁻¹, VASP's lay within 9 cm⁻¹ of it."}, "notes": ["Wavevectors q are in the reciprocal axes of the conventional cell.", "The values leave out spin–orbit coupling.", "The remaining notes are on the crystal's structure and ground state.", "Without spin–orbit coupling, a narrow gap in r²SCAN+rVV10 of a compound of Sb, Te, Hg or Tl can be too wide as well as too narrow."], "caution": "Some of these results are doubtful; see the notes after them.", "structure": {"cell": {"a": 13.799, "b": 4.124, "c": 9.844, "beta": 124.41}, "sites": [["Ba", "4i", 0.0937, 0, 0.3903], ["Sb", "4i", 0.3129, 0, 0.8584], ["O", "4i", 0.3152, 0, 0.662], ["Se", "2a", 0, 0, 0], ["Se", "4i", 0.3586, 0, 0.2843]], "relaxed_in": "r²SCAN+rVV10", "starting_structure": "a guess, made by putting other elements into another crystal's structure, and relaxing or resizing it with learned potentials"}, "values": {"conductivity_W_per_m_K": null}, "ground_state": {"method": "r²SCAN+rVV10", "program": "our DFT code", "energy_above_hull_meV_per_atom": 0, "magnetic_order": "none"}, "notes_on_the_results": {"notes": ["No conductivity was calculated, since the Boltzmann equation needs every phonon to be real.", "There are imaginary modes at 6 of the 6 wavevectors that were calculated. The lowest calculated mode is 45i cm⁻¹ at q = (1, 0, 1/2). It has 59% of its kinetic energy on Sb and 41% on Se, and moves the atoms mostly along b. Sb moves furthest. So the crystal would distort at 0 K, unless zero-point motion prevents it. Heat can make such a structure stable, which harmonic phonons can't show."]}, "run_times": {"this_property": ["Our DFT code, r²SCAN+rVV10 single point, 81 runs: from 6 s (9 atoms, 128 k-points) to 28 s (18 atoms, 64 k-points) on 16 vCPUs (AMD EPYC), summing to 23 min.", "Our DFT code, r²SCAN DFPT permittivity and Born charges with their ground state (9 atoms, 108 k-points, further k-points of its own for the field's response): 57 s on 16 vCPUs (AMD EPYC).", "phonopy, phonon spectrum and thermal properties from given force constants (9 atoms): 4 s on 4 vCPUs (AMD EPYC).", "phonopy, phonon density of states from given force constants (9 atoms): 3 s on 4 vCPUs (AMD EPYC).", "Together these used 6.5 vCPU-hours."]}}